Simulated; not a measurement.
{"material": "Fm-3m Co₂MnSn(110) on Fd-3m La₂Hf₂O₇(110)", "family": "metals on semiconductors and insulators", "design": {"substrate": "La2Hf2O7", "film": "Co2MnSn", "fit": 1}, "method": "One abrupt interface between two stoichiometric slabs in vacuum, at 0 K, with the film strained to the substrate. Indices are on the axes of each space group's standard setting. Each crystal was relaxed beforehand in r²SCAN+rVV10 in VASP. The learned potential PET-MAD ranked its faces and endings, and with D3 chose the arrangement, and but for magnetic metals and some other magnets set the film's thinning and inner displacements and each slab's far face, which DFT holds as they are. r²SCAN+rVV10 in our DFT code (PAW, 480 eV, dipole correction) relaxed up to 6 Å on each side of the interface, and the same atoms of each slab alone, for up to three pairs of endings. The values are those of the pair with the highest work of separation less the cost of its two cuts, which is the potential's less what the bare slabs gain in DFT. Band edges are those of the unstrained bulk crystals in HSE06, plus any spin–orbit shift from r²SCAN in VASP, lined up by the atoms' potentials in each slab's middle, and followed to the interface along any field there.", "check_against_measurements": {"summary": "The barriers were compared with published measurements on 249 pairs, whatever face was measured and with a pair's two barriers related by its measured gap, and were 0.45 eV off for electrons and 0.53 for holes (root mean square), with the largest misses on wide gaps. Their differences between two substrates under one metal beat predicting none, though for electrons only narrowly without the gaps of over 5 eV, but those between two metals on one substrate didn't: they were 0.44 eV off against 0.38, though 70% of those measured at 0.2 eV or more had the right sign. The works were compared with those of 62 pairs, mostly from liquid drops on ceramics or glass and then raised by 28% (the median by which the solid metals' calculated surface energies exceed their liquids' measured surface tensions), and were 0.76 J/m² too high on average, most of all on nitrides, SiC and diamond, and their differences were worse than predicting none (1.04 against 0.54 J/m²). The dipole is unchecked. Where two metals' barriers were calculated to differ by 0.65 eV or more, the measured difference was typically a third of that, so a ranking of metals is the calculation's, and may not hold in real contacts. The 25 electron barriers that were calculated at 0.6 eV or less, with 1.5 eV or more for holes, were 0.5 eV too low on average. About a fifth of the library was added after this comparison: most of its magnets, ordered alloys and semimetals, every crystal of over 24 atoms, and those with Pr, Nd or a noble gas. Eleven electron barriers with those metals, seven of them Cr's, were then 0.77 eV off, or 0.43 without Cr on BN, which was 2.2 eV too low. Three more were stopped unfinished.", "properties": {"electron barrier": {"bar": "missed, with an error in a change of substrate of 0.63 eV, against a bar of 0.40 and 1.31 for predicting no change", "least_change_taken_as_resolved": "0.65 eV"}, "hole barrier": {"bar": "missed, with an error in a change of substrate of 0.80 eV, against a bar of 0.40 and 1.71 for predicting no change", "least_change_taken_as_resolved": "0.8 eV"}}, "failed": {"a barrier's change between two metals on one substrate": "an error of 0.44 eV, against a bar of 0.40 and 0.38 for predicting no change", "work of separation": "an error in a change of 1.04 J/m², against a bar of 0.45 and 0.54 for predicting no change"}}, "known_limit": "Against measurements of liquid metals on crystals with a gap, this method's works of separation did worse than predicting no change. They are those of ideal, clean faces, and can be many times the measured ones, above all on diamond, SiC and nitrides. Our DFT code often warns that a k-mesh, which is shifted off Γ, lacks the crystal's symmetry. For 107 bulk crystals with that warning, the HSE06 gaps were within 0.1 eV of VASP's. Its effect on the slabs is untested.", "warnings": ["r²SCAN often makes a magnetic metal's moments too large, as it may Co₂MnSn's.", "Nothing tests how far the two crystals would react in time, or whether this interface could be grown. Other faces, endings or oxygen contents can give very different values."], "caution": "Some of these results are doubtful; see the notes after them.", "substrate": {"formula": "La2Hf2O7", "space_group": "Fd-3m", "lattice_lengths_A": [10.736, 10.736, 10.736], "face": "(110)", "cells_in_the_ending": 1, "outer_planes_before_relaxing": "O₂, LaHf at 0.3 Å, O₂ at 0.7 Å, La₂Hf₂O₆ at 2.2 Å (the cut goes through a plane of O₄, and leaves it partly filled, with O₂)", "on_the_relaxed_bare_face": "each element's outermost atom lies at a depth of 0.0 Å for O, 0.2 Å for La and 0.3 Å for Hf", "hse06_gap_eV": 5.9, "r2scan_rvv10_gap_without_spin_orbit_coupling_eV": 4.76, "spin_orbit_coupling_included": true, "bare_ionisation_energy_eV": 6.66, "bare_electron_affinity_eV": 0.76}, "film": {"formula": "Co2MnSn", "space_group": "Fm-3m", "lattice_lengths_A": [5.935, 5.935, 5.935], "face": "(110)", "cells_in_the_ending": 1, "outer_planes_before_relaxing": "Co₂MnSn, Co₂MnSn at 2.1 Å", "on_the_relaxed_bare_face": "each element's outermost atom lies at a depth of 0.0 Å for Sn, 0.1 Å for Co and 0.2 Å for Mn", "note": "The lattice lengths are the unstrained crystal's, and the bare levels the strained film's.", "bare_work_function_eV": 4.54}, "fit": "3 cells of Co₂MnSn(110) on 1 of La₂Hf₂O₇(110), with [1-1-2] along [1-10], in 81.5 Å² and 182 atoms; the film is strained by +4.4% and +4.4% in the plane and −4.9% along its normal", "values": {"electron_barrier_eV": 2.35, "hole_barrier_eV": 3.56, "work_of_separation_J_per_m2": 0.8, "shortest_distance_across_A": 1.9, "interface_dipole_eV": 1.43}, "standard_errors": {}, "definitions": {"electron_barrier_eV": "The substrate's conduction edge less the Fermi level.", "hole_barrier_eV": "The Fermi level less the substrate's valence edge.", "work_of_separation_J_per_m2": "The energy to part the interface into two relaxed slabs, with the film still strained.", "shortest_distance_across_A": "The shortest distance between an atom of the substrate and one of the film.", "interface_dipole_eV": "How far joining raises the film's levels against the substrate's, from where a common vacuum level puts them."}, "search": ["the learned potential PET-MAD, with D3's dispersion, relaxed 32 placings, and has a work of separation of 0.81 J/m² for this one", "La₂Hf₂O₇ ends, before relaxing and in one cell of its face, in O₂, LaHf at 0.3 Å, O₂ at 0.7 Å, La₂Hf₂O₆ at 2.2 Å (the cut goes through a plane of O₄, and leaves it partly filled, with O₂)", "Co₂MnSn ends, before relaxing and in one cell of its face, in Co₂MnSn, Co₂MnSn at 2.1 Å", "the potential has no spin, and was given Ni in place of Co and Cr in place of Mn", "in the search, magnetic Co₂MnSn kept its bulk's structure throughout"], "other_endings": [], "bonding": "shortest distance across 1.90 Å (Co–O, the film's atom first); contacts within 1.17 times their covalent radii and 0.7 Å of both atoms' shortest: Co–O 2.5 per nm² at 1.90–2.15 Å, Mn–O 1.2 per nm² at 2.00 Å, Co–La 1.2 per nm² at 2.55 Å, Sn–Hf 1.2 per nm² at 3.11 Å", "magnetism": ["bulk Co₂MnSn is ferromagnetic, with 1.0 µB on Co and 3.4 µB on Mn and 5.2 µB for each formula unit, which came lowest from 10 collinear starts in VASP's r²SCAN before it was relaxed, by 96 meV for each magnetic atom; longer and non-collinear orders weren't tried, and the real crystal's may differ", "in our DFT code's spheres, which differ from VASP's, its magnetic atoms nearest the interface have 1.0 to 1.8 µB on Co and 3.3 to 3.7 µB on Mn, against 1.7 µB on Co and 3.7 µB on Mn at the bare face; inside the slab they have 1.1 µB on Co and 3.4 µB on Mn", "with spins started as in the bulk, the joined cell has 106.7 µB, and its parts 106.9"], "moments_of_the_structures_atoms_bohr_magnetons": [0.0, -0.0, -0.0, -0.0, 0.0, 0.0, 0.0, -0.0, 0.0, 0.0, 0.0, -0.0, 0.0, 0.0, 0.0, -0.0, 0.0, -0.0, 0.0, -0.0, -0.0, 0.0, 0.0, -0.0, 0.0, 0.0, -0.0, -0.0, -0.0, 0.0, -0.0, 0.0, 0.0, 0.0, -0.0, 0.0, 0.0, 0.0, 0.0, 0.0, -0.0, 0.0, 0.0, 0.0, -0.0, 0.0, 0.0, 0.0, 0.0, 0.0, 0.0, 0.0, 0.0, 0.0, 0.0, 0.0, 0.0, -0.0, 0.0, 0.0, 0.0, 0.0, 0.0, 0.0, 0.0, -0.0, 0.0, 0.0, 0.0, 0.0, 0.0, 0.0, 0.0, 0.0, 0.0, 0.0, 0.0, 0.0, 0.0, 0.0, 0.0, 0.0, 0.0, -0.0, 0.0, 0.0, -0.0, 0.0, 0.0, -0.0, 0.0, 0.0, 0.0, -0.0, 0.0, 0.0, 0.0, -0.0, 0.0, 0.0, 0.0, 0.0, 0.0, 0.0, 0.03, -0.0, -0.02, -0.0, 0.07, 0.04, 1.61, 1.62, 3.81, -0.06, 1.13, 1.11, 3.44, -0.05, 1.11, 1.08, 3.42, -0.05, 1.13, 1.12, 3.46, -0.05, 1.18, 1.2, 3.58, -0.05, 1.68, 1.75, 3.68, -0.04, 1.61, 1.62, 3.81, -0.06, 1.12, 1.12, 3.43, -0.05, 1.13, 1.12, 3.42, -0.05, 1.1, 1.12, 3.48, -0.06, 1.24, 1.24, 3.53, -0.05, 1.69, 1.68, 3.73, -0.05, 1.61, 1.62, 3.81, -0.06, 1.13, 1.12, 3.44, -0.05, 1.1, 1.11, 3.45, -0.05, 1.11, 1.16, 3.49, -0.05, 1.2, 1.24, 3.4, -0.05, 0.98, 1.68, 3.29, -0.05], "structure": {"cell_A": [[7.592, 0.0, 0.0], [0.0, 10.736, 0.0], [0.0, 0.0, 44.8]], "symbols": "O O La Hf O O La La Hf Hf O O O O O O O O O O La La Hf Hf O O O O La La Hf Hf O O O O O O O O O O La La Hf Hf O O O O La La Hf Hf O O O O O O O O O O La La Hf Hf O O O O La La Hf Hf O O O O O O O O O O La La Hf Hf O O O O La La Hf Hf O O O O O O O O La Hf O O Co Co Mn Sn Co Co Mn Sn Co Co Mn Sn Co Co Mn Sn Co Co Mn Sn Co Co Mn Sn Co Co Mn Sn Co Co Mn Sn Co Co Mn Sn Co Co Mn Sn Co Co Mn Sn Co Co Mn Sn Co Co Mn Sn Co Co Mn Sn Co Co Mn Sn Co Co Mn Sn Co Co Mn Sn Co Co Mn Sn", "substrate_atoms": 110, "positions_from_the_learned_potential_A": [[5.9, 8.11, 6.6], [1.69, 8.11, 6.59], [3.79, 9.57, 6.8], [7.59, 9.23, 6.94], [1.48, 0.01, 7.15], [6.12, 0.01, 7.15], [1.92, 6.7, 8.56], [5.67, 6.7, 8.56], [1.8, 1.2, 8.75], [5.79, 1.2, 8.75], [3.79, 8.3, 8.62], [0.0, 5.51, 8.7], [0.0, 2.12, 8.68], [3.8, 0.72, 8.43], [0.0, 8.55, 8.75], [3.8, 5.18, 8.67], [1.58, 10.7, 10.25], [2.26, 2.7, 10.12], [5.34, 2.7, 10.11], [6.01, 10.7, 10.26], [7.59, 4.04, 10.42], [3.8, 9.26, 10.66], [7.59, 9.32, 10.64], [3.79, 4.1, 10.44], [6.01, 8.07, 10.93], [5.35, 5.36, 10.94], [2.24, 5.36, 10.94], [1.58, 8.07, 10.93], [5.69, 1.34, 12.46], [1.9, 1.34, 12.46], [5.69, 6.71, 12.46], [1.9, 6.71, 12.46], [7.59, 2.68, 12.46], [3.8, 10.74, 12.46], [3.8, 7.57, 12.46], [0.0, 5.85, 12.46], [3.8, 3.16, 12.46], [0.0, 10.26, 12.46], [5.35, 5.37, 14.02], [6.03, 8.05, 14.02], [1.56, 8.05, 14.02], [2.24, 5.37, 14.02], [3.8, 9.39, 14.36], [0.0, 4.03, 14.36], [3.8, 4.03, 14.36], [0.0, 9.39, 14.36], [2.24, 2.68, 14.7], [1.56, 10.74, 14.7], [6.03, 10.74, 14.7], [5.35, 2.68, 14.7], [1.9, 6.71, 16.26], [5.69, 6.71, 16.26], [1.9, 1.34, 16.26], [5.69, 1.34, 16.26], [3.8, 8.05, 16.26], [0.0, 5.37, 16.26], [0.0, 2.2, 16.26], [3.8, 0.48, 16.26], [0.0, 8.53, 16.26], [3.8, 4.89, 16.26], [1.56, 0.0, 17.82], [2.24, 2.68, 17.82], [5.35, 2.68, 17.82], [6.03, 0.0, 17.82], [0.0, 4.03, 18.16], [3.8, 9.39, 18.16], [0.0, 9.39, 18.16], [3.8, 4.03, 18.16], [6.03, 8.05, 18.5], [5.35, 5.37, 18.5], [2.24, 5.37, 18.5], [1.56, 8.05, 18.5], [5.66, 1.4, 20.01], [1.93, 1.41, 20.03], [5.71, 6.67, 20.04], [1.89, 6.68, 20.03], [7.58, 2.7, 20.08], [3.8, 10.72, 20.08], [3.8, 7.56, 20.06], [0.01, 5.85, 20.04], [3.79, 3.18, 20.08], [7.59, 10.25, 20.07], [5.34, 5.34, 21.56], [6.05, 8.07, 21.58], [1.58, 8.06, 21.59], [2.24, 5.41, 21.63], [3.85, 9.19, 21.86], [7.52, 4.07, 22.07], [3.79, 4.1, 22.07], [0.01, 9.34, 21.91], [2.17, 2.76, 22.3], [1.63, 10.73, 22.25], [5.97, 10.71, 22.28], [5.34, 2.71, 22.33], [1.94, 6.64, 23.78], [5.67, 6.64, 24.18], [1.78, 1.31, 23.7], [5.75, 1.27, 23.75], [3.79, 8.23, 23.98], [0.0, 5.49, 23.82], [7.54, 2.18, 23.88], [3.75, 1.13, 24.24], [0.07, 8.49, 23.83], [3.79, 5.13, 23.85], [1.44, 10.7, 25.15], [5.97, 10.56, 25.17], [3.62, 9.87, 25.71], [7.51, 9.31, 25.62], [6.36, 7.73, 26.16], [1.63, 8.41, 26.49], [0.23, 9.71, 38.21], [5.29, 0.76, 38.21], [0.23, 1.66, 38.21], [5.29, 3.45, 38.21], [6.56, 2.55, 36.21], [1.5, 0.76, 36.21], [4.03, 1.66, 36.21], [6.56, 10.61, 36.21], [0.23, 9.71, 34.22], [5.29, 0.76, 34.22], [0.23, 1.66, 34.22], [5.29, 3.45, 34.22], [6.56, 2.55, 32.22], [1.5, 0.76, 32.22], [4.03, 1.66, 32.22], [6.56, 10.61, 32.22], [0.23, 9.71, 30.22], [5.29, 0.76, 30.22], [0.23, 1.66, 30.22], [5.29, 3.45, 30.22], [6.56, 2.55, 28.23], [1.5, 0.76, 28.23], [4.03, 1.66, 28.23], [6.56, 10.61, 28.23], [2.76, 2.55, 38.21], [0.23, 4.34, 38.21], [2.76, 5.24, 38.21], [0.23, 7.03, 38.21], [1.5, 6.13, 36.21], [4.03, 4.34, 36.21], [6.56, 5.24, 36.21], [1.5, 3.45, 36.21], [2.76, 2.55, 34.22], [0.23, 4.34, 34.22], [2.76, 5.24, 34.22], [0.23, 7.03, 34.22], [1.5, 6.13, 32.22], [4.03, 4.34, 32.22], [6.56, 5.24, 32.22], [1.5, 3.45, 32.22], [2.76, 2.55, 30.22], [0.23, 4.34, 30.22], [2.76, 5.24, 30.22], [0.23, 7.03, 30.22], [1.5, 6.13, 28.23], [4.03, 4.34, 28.23], [6.56, 5.24, 28.23], [1.5, 3.45, 28.23], [5.29, 6.13, 38.21], [2.76, 7.92, 38.21], [5.29, 8.82, 38.21], [2.76, 10.61, 38.21], [4.03, 9.71, 36.21], [6.56, 7.92, 36.21], [1.5, 8.82, 36.21], [4.03, 7.03, 36.21], [5.29, 6.13, 34.22], [2.76, 7.92, 34.22], [5.29, 8.82, 34.22], [2.76, 10.61, 34.22], [4.03, 9.71, 32.22], [6.56, 7.92, 32.22], [1.5, 8.82, 32.22], [4.03, 7.03, 32.22], [5.29, 6.13, 30.22], [2.76, 7.92, 30.22], [5.29, 8.82, 30.22], [2.76, 10.61, 30.22], [4.03, 9.71, 28.23], [6.56, 7.92, 28.23], [1.5, 8.82, 28.23], [4.03, 7.03, 28.23]], "relaxed_positions_A": [[5.9, 8.11, 6.6], [1.69, 8.11, 6.59], [3.79, 9.57, 6.8], [7.59, 9.23, 6.94], [1.48, 0.01, 7.15], [6.12, 0.01, 7.15], [1.92, 6.7, 8.56], [5.67, 6.7, 8.56], [1.8, 1.2, 8.75], [5.79, 1.2, 8.75], [3.79, 8.3, 8.62], [0.0, 5.51, 8.7], [0.0, 2.12, 8.68], [3.8, 0.72, 8.43], [0.0, 8.55, 8.75], [3.8, 5.18, 8.67], [1.58, 10.7, 10.25], [2.26, 2.7, 10.12], [5.34, 2.7, 10.11], [6.01, 10.7, 10.26], [7.59, 4.04, 10.42], [3.8, 9.26, 10.66], [7.59, 9.32, 10.64], [3.79, 4.1, 10.44], [6.01, 8.07, 10.93], [5.35, 5.36, 10.94], [2.24, 5.36, 10.94], [1.58, 8.07, 10.93], [5.69, 1.34, 12.46], [1.9, 1.34, 12.46], [5.69, 6.71, 12.46], [1.9, 6.71, 12.46], [7.59, 2.68, 12.46], [3.8, 10.74, 12.46], [3.8, 7.57, 12.46], [0.0, 5.85, 12.46], [3.8, 3.16, 12.46], [0.0, 10.26, 12.46], [5.35, 5.37, 14.02], [6.03, 8.05, 14.02], [1.56, 8.05, 14.02], [2.24, 5.37, 14.02], [3.8, 9.39, 14.36], [0.0, 4.03, 14.36], [3.8, 4.03, 14.36], [0.0, 9.39, 14.36], [2.24, 2.68, 14.7], [1.56, 10.74, 14.7], [6.03, 10.74, 14.7], [5.35, 2.68, 14.7], [1.9, 6.71, 16.26], [5.69, 6.71, 16.26], [1.9, 1.34, 16.26], [5.69, 1.34, 16.26], [3.8, 8.05, 16.26], [0.0, 5.37, 16.26], [0.0, 2.2, 16.26], [3.8, 0.48, 16.26], [0.0, 8.53, 16.26], [3.8, 4.89, 16.26], [1.56, 0.0, 17.82], [2.24, 2.68, 17.82], [5.35, 2.68, 17.82], [6.03, 0.0, 17.82], [0.0, 4.03, 18.16], [3.8, 9.39, 18.16], [0.0, 9.39, 18.16], [3.8, 4.03, 18.16], [6.03, 8.05, 18.5], [5.35, 5.37, 18.5], [2.24, 5.37, 18.5], [1.56, 8.05, 18.5], [5.66, 1.42, 20.04], [1.92, 1.41, 20.05], [5.71, 6.67, 20.05], [1.89, 6.67, 20.05], [7.59, 2.71, 20.09], [3.78, 10.74, 20.06], [3.8, 7.56, 20.05], [0.0, 5.86, 20.03], [3.76, 3.19, 20.08], [7.62, 10.29, 20.06], [5.36, 5.36, 21.59], [6.04, 8.05, 21.6], [1.56, 8.09, 21.53], [2.23, 5.38, 21.61], [3.79, 9.21, 21.84], [7.58, 4.05, 22.11], [3.79, 4.11, 22.09], [0.0, 9.34, 21.88], [2.21, 2.73, 22.41], [1.58, 10.72, 22.39], [5.95, 10.72, 22.21], [5.34, 2.71, 22.3], [1.95, 6.65, 24.02], [5.68, 6.67, 23.94], [1.78, 1.31, 23.81], [5.74, 1.26, 23.7], [3.79, 8.22, 23.9], [0.02, 5.49, 23.84], [7.54, 2.16, 23.87], [3.77, 0.97, 24.19], [0.12, 8.52, 23.77], [3.82, 5.14, 23.86], [1.47, 10.87, 25.54], [6.07, 10.57, 25.09], [3.78, 9.71, 25.72], [7.6, 9.3, 25.57], [6.16, 7.9, 25.96], [1.67, 8.14, 26.09], [0.09, 9.59, 38.14], [5.15, 0.64, 38.14], [0.09, 1.54, 38.14], [5.15, 3.33, 38.14], [6.41, 2.43, 36.15], [1.35, 0.64, 36.15], [3.88, 1.54, 36.15], [6.41, 10.49, 36.15], [0.09, 9.59, 34.15], [5.15, 0.64, 34.15], [0.09, 1.54, 34.15], [5.15, 3.33, 34.15], [6.44, 2.41, 32.1], [1.32, 0.67, 32.11], [3.86, 1.56, 32.12], [6.43, 10.48, 32.11], [0.12, 9.55, 30.04], [5.09, 0.66, 30.13], [0.1, 1.57, 30.03], [5.15, 3.34, 30.1], [6.37, 2.52, 27.95], [1.41, 0.55, 27.64], [3.9, 1.55, 28.14], [6.4, 10.61, 28.12], [2.62, 2.43, 38.14], [0.09, 4.22, 38.14], [2.62, 5.12, 38.14], [0.09, 6.91, 38.14], [1.35, 6.01, 36.15], [3.88, 4.22, 36.15], [6.41, 5.12, 36.15], [1.35, 3.33, 36.15], [2.62, 2.43, 34.15], [0.09, 4.22, 34.15], [2.62, 5.12, 34.15], [0.09, 6.91, 34.15], [1.38, 6.01, 32.1], [3.86, 4.25, 32.11], [6.44, 5.11, 32.12], [1.35, 3.34, 32.1], [2.61, 2.46, 30.03], [0.1, 4.22, 30.01], [2.62, 5.11, 30.05], [0.09, 6.92, 30.04], [1.35, 5.98, 27.96], [3.9, 4.19, 27.95], [6.39, 5.11, 28.11], [1.36, 3.3, 27.89], [5.15, 6.01, 38.14], [2.62, 7.8, 38.14], [5.15, 8.7, 38.14], [2.62, 10.49, 38.14], [3.88, 9.59, 36.15], [6.41, 7.8, 36.15], [1.35, 8.7, 36.15], [3.88, 6.91, 36.15], [5.15, 6.01, 34.15], [2.62, 7.8, 34.15], [5.15, 8.7, 34.15], [2.62, 10.49, 34.15], [3.9, 9.6, 32.08], [6.42, 7.8, 32.12], [1.36, 8.69, 32.12], [3.89, 6.92, 32.12], [5.19, 6.01, 30.09], [2.62, 7.82, 30.06], [5.22, 8.65, 30.13], [2.53, 10.53, 30.05], [4.01, 9.55, 28.25], [6.3, 7.87, 27.85], [1.45, 8.61, 28.03], [3.88, 6.82, 28.04]], "largest_force_eV_per_A": 0.069}, "notes_on_the_results": {"warnings": ["La₂Hf₂O₇'s bare levels, and so the dipole, are those of its partly filled plane, and may be far from a real surface's. So may the line-up, where the crystals hardly bond."]}, "run_times": ["structure search with the learned potential PET-MAD and D3 (182 atoms): 383 s on 16 vCPUs (Intel Xeon).", "r²SCAN+rVV10 potentials and edges of a bulk crystal in our DFT code (22 atoms): 9 s on 16 vCPUs (AMD EPYC).", "HSE06 band edges of a bulk crystal in our DFT code (22 atoms): 20 s on 60 vCPUs (AMD EPYC).", "r²SCAN+rVV10 relaxation of a slab in our DFT code, 5 runs (72 to 182 atoms): 112 to 4,229 s each on 16 vCPUs (AMD EPYC, Intel Xeon).", "r²SCAN+rVV10 single point of a slab in our DFT code (182 atoms): 633 s on 60 vCPUs (Intel Xeon).", "r²SCAN+rVV10 single point of a slab in our DFT code, 2 runs (72 to 110 atoms): 87 to 101 s each on 16 vCPUs (AMD EPYC, Intel Xeon)."]}